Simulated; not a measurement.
{"reaction": "MoH2Cp2 + SiH4 → MoH(SiH3)Cp2 + H2", "what": "Silylation in the gas: the SiH3 of SiH4 takes the place of H on Mo, and that leaves with its H.", "abbreviations": {"Cp": "cyclopentadienyl, C5H5"}, "about": "One reaction of two uncharged molecules in the gas. The first is a precursor for atomic layer or chemical vapour deposition, a fragment of one or the product of its earlier exchanges, and the other a co-reactant, etchant, by-product or radical that it may meet. Such reactions run where doses overlap, and are only analogues of those on a surface. The reaction was listed by rule, so the same pair may react faster in another way, and its molecules may never have been made. Each is taken as a monomer, though some, such as BH3 and many of Al's, dimerise. Formulas show which atoms are joined, and no multiple bonds.", "method": {"program": "PySCF 2.15.1, in Gaussian basis sets with density fitting. Elements beyond Kr have scalar-relativistic core potentials, and lighter ones no relativity.", "search": "The learned potential OrbMol-v2 searched each molecule's shapes, conformers and spins. It sought the path from random guesses with the bonds half made, and by drawing the free molecules together, and followed each saddle down on both sides. Isomers of one complex are taken to interconvert freely.", "structures": "The lowest few forms of each molecule and the lowest path's saddles were relaxed in ωB97X-D3(BJ), in def2-TZVP with def2-SVP on C and H. So were that path's intermediates, and the reactants' complex and the deepest one where the potential binds them by over 34 kJ/mol, in one whole spin. That functional also gave the harmonic vibrations (by finite differences), the dipoles, the Mayer bond orders and the Hirshfeld charges, whose free atoms are spherical, spin-restricted Hartree–Fock ones.", "energies": "Single points on those structures in def2-TZVPD, with no counterpoise correction. ωB97M-V is the main method, and each molecule has the spin that is lowest in it. Open shells are unrestricted, and so is a singlet saddle, pair's complex or molecule with a partly filled d shell, where ωB97X-D3(BJ) finds that lower. Those states were tested for stability only in that functional, from which the others start. The d⁰ molecules of Cr, Ru and Os were tested too, unless a doubt says otherwise, but are taken as open shells only where all four functionals prefer that by 8 kJ/mol or more, since exact exchange favours it. Other singlet molecules are restricted and untested. r²SCAN has no exact exchange, and usually puts barriers too low. Spin–orbit coupling is left out, but for the levels of free O, OH and halogen atoms, which are from separate first-order PBE0 runs in our DFT code.", "thermal_terms": "Ideal gases at 1 bar, of rigid rotors with unscaled harmonic vibrations, each in one conformer. The entropy of modes under about 100 cm⁻¹ is damped by Grimme's formula. All the methods share these terms.", "rates": "Transition-state theory from the free reactants over each saddle, with Eckart's tunnelling. That is in series with their meeting, as hard spheres 5 Å across, and with the products' parting, by detailed balance with such a meeting (or for a single product, with its falling apart at kT/h). They're forward rates, in the limit of high pressure, with any complex in a steady state. An error of 10 kJ/mol changes one eightfold at 300 °C. The shared entropies' error can be tenfold too, and isn't in the spread."}, "known_errors": ["Against measurements on small molecules, ωB97M-V missed three of our five marks. Its reaction enthalpies are off by 7 kJ/mol on average (8%) in 27 cases with no transition metal, which passed, and by 20 (24%) in 14 with one, which missed. Its 16 rates of abstraction are off threefold on average, which passed. Its 12 other rates are off twentyfold, and their changes between like cases by 106%, which missed. The worst are its only two of transition metals: Ti(NMe2)4 with NH3 is ten million times too slow, for no known reason, and Fe(CO)4 with H2, which changes spin, 20,000 times too fast. Its 20 activation energies are off by 7 kJ/mol (42%), which missed. In that order CCSD(T), which lacks that Ti case, is off by 6%, 16%, elevenfold, eightfold and 21%. Four more cases have no calculated rate. Nearly all the rates are of silanes and germanes, and none is of Mo, W, Ru, Rh or Ir, nor of an exchange between centres, a silylation, an addition to an oxo or a transfer of O.", "In 47 random cases with a rate, most of them small, a separate search from other random starts gave one over ten times higher in 1 (2%), by 300,000 times, and over ten times lower in 2.", "DFT refines only the potential's lowest saddle for a stage, unless that fails. "], "molecules": {"MoH2Cp2": {"spin": "singlet", "reacting_bonds": ["Mo–H 1.67 Å, order 0.84"], "charges_e": ["Mo +0.35"], "dipole_D": 1.38, "symmetry_number": 2}, "SiH4": {"spin": "singlet", "reacting_bonds": ["H–Si 1.48 Å, order 0.96"], "dipole_D": 0.0, "symmetry_number": 12}, "MoH(SiH3)Cp2": {"spin": "singlet", "reacting_bonds": ["Mo–Si 2.49 Å, order 0.89"], "charges_e": ["Mo +0.32"], "dipole_D": 3.59, "symmetry_number": 1}, "H2": {"spin": "singlet", "reacting_bonds": ["H–H 0.76 Å, order 1.00"], "dipole_D": 0.0, "symmetry_number": 2}}, "reaction_enthalpy_at_298_K_kJ_mol": {"ωB97M-V": -26.5, "PW6B95-D3(BJ)": -33.4, "PBE0-D3(BJ)": -31.5, "r²SCAN-D4": -22.8, "range": "10.6 kJ/mol, 37% of their mean size", "signs": "agree"}, "of_which_zero_point_kJ_mol": -7.5, "reaction_entropy_at_298_K_J_mol_K": -26.9, "ωB97M-V_reaction_free_energy_at_1_bar_kJ_mol": {"100 °C": -16.4, "200 °C": -14.0, "300 °C": -11.9, "400 °C": -10.1}, "paths": [{"whole_spin": "singlet", "tries": 184, "path": "The lowest found. A lower one may exist.", "stages": [{"imaginary_mode_cm-1": "1035i", "enthalpy_over_the_free_reactants_at_298_K_kJ_mol": {"ωB97M-V": 204.8, "PW6B95-D3(BJ)": 182.6, "PBE0-D3(BJ)": 174.7, "r²SCAN-D4": 180.4, "range": "30.1 kJ/mol, 16% of their mean size", "signs": "agree"}, "of_which_zero_point_kJ_mol": -0.6, "entropy_at_298_K_J_mol_K": -155.4, "parting": ["Mo–H 1.80 Å, order 0.43", "H–Si 1.73 Å, order 0.55"], "forming": ["Mo–Si 2.66 Å, order 0.62", "H–H 1.28 Å, order 0.22"], "other_bonds_between_the_two": ["H–Si 1.78 Å, order 0.25"], "charge_on_the_first_reactants_atoms_e": 0.39, "structure_Å": "Mo 0.00 0.00 0.00; C -0.15 -1.99 -1.12; H -0.33 -2.06 -2.19; C -1.15 -1.97 -0.09; H -2.23 -2.01 -0.24; C -0.48 -1.95 1.17; H -0.96 -1.95 2.15; C 0.91 -1.90 0.93; H 1.69 -1.85 1.69; C 1.11 -1.93 -0.49; H 2.08 -1.91 -0.99; C 0.45 2.02 1.06; H 0.04 2.28 2.03; C -0.15 2.27 -0.21; H -1.10 2.77 -0.37; C 0.73 1.78 -1.23; H 0.59 1.87 -2.30; C 1.85 1.20 -0.58; H 2.70 0.73 -1.07; C 1.68 1.34 0.84; H 2.36 0.99 1.61; H -1.73 0.40 -0.30; H -1.02 0.28 1.27; Si -1.63 0.32 -2.07; H -2.50 -0.83 -2.46; H -0.50 0.03 -3.10; H -2.85 0.64 -0.89; H -1.90 1.72 -2.53"}]}], "rates": {"°C": [100, 200, 300, 400], "log10_rate_constant_cm3_per_molecule_and_s": {"ωB97M-V": [-42.9, -36.8, -32.8, -29.9], "PW6B95-D3(BJ)": [-39.8, -34.3, -30.7, -28.2], "PBE0-D3(BJ)": [-38.7, -33.5, -30.0, -27.6], "r²SCAN-D4": [-39.5, -34.1, -30.5, -28.0], "range": [4.2, 3.3, 2.8, 2.3]}, "ωB97M-V_log10_chance_per_collision": [-33.5, -27.5, -23.5, -20.6], "ωB97M-V_limited_at_300_°C_by": "a saddle", "ωB97M-V_tunnelling_factor_at_the_highest_saddle": [2.2, 1.6, 1.4, 1.2]}, "run_times": ["search over shapes, conformers and spins, with the learned potential OrbMol-v2, 3 runs (2 to 23 atoms): 12 to 127 s each on 4 vCPUs (Intel Xeon).", "ωB97X-D3(BJ) relaxations and vibrations, and single points in four functionals, in PySCF, 2 runs (23 to 26 atoms): 2,501 to 2,820 s each on 8 vCPUs (AMD EPYC).", "ωB97X-D3(BJ) relaxations and vibrations, and single points in four functionals, in PySCF, 2 runs (2 to 5 atoms): 8 to 24 s each on 4 vCPUs (AMD EPYC).", "search over shapes, conformers and spins, with the learned potential OrbMol-v2 (26 atoms): 207 s on 16 vCPUs (AMD EPYC).", "search for a reaction's path, with the learned potential OrbMol-v2, 2 runs (28 atoms): 1,420 to 1,711 s each on 16 vCPUs (AMD EPYC).", "ωB97X-D3(BJ) saddle search and vibrations, and single points in four functionals, in PySCF (28 atoms): 2,031 s on 16 vCPUs (Intel Xeon)."]}